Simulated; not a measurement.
{"series": "Wet etching by HF₂⁻, with 3 further water molecules: B–OSi(OH)₃, with OH or F on the centre", "what_changes": "the number of F groups on the centre", "about": "These values are gathered from the members' own records, and the series may have further members that aren't given here. A pair of members is compared in the methods that have both. The methods disagree on it if two put it in opposite orders, each by more than any stated margin, and it's otherwise too close to tell if one is within that margin. Signs are counted likewise. A percentage is null where the mean size is within the margin. Agreement between methods doesn't show that they're right.", "quantities": [{"quantity": "the free-energy barrier at 25 °C, in kJ/mol, as the largest rise from the separate reactants, their complex or an intermediate", "methods_and_checks": ["Each cluster is a free molecule, whose name gives the bond that breaks after a dash, or as atoms 1 and 2 of its SMILES, and one step's rate isn't a film's etch rate. The functionals' values are def2-TZVPD single points by PySCF 2.15.1, in SMD water unless another continuum is named, on B3LYP-D4's structures, which a learned potential proposed, and with B3LYP-D4's vibrations. Any CCSD(T) is Psi4 1.11's DLPNO, with MP2's correction to the basis limit and ωB97M-V's solvation. The separate reactants are the cluster alone, and the etchant with its waters, each at 1 mol/L but for water, which is pure. Every method's barrier is along the path whose top is the lowest found by ωB97M-V, though it may start from a minimum beside that path, and every method's highest free energy is on that same path, which needn't be the lowest by the other methods. These calculations missed their check against measurements. ωB97M-V's barriers are 13 kJ/mol (17%) off on average for molecules in water, and order 49 of 53 clearly different pairs rightly, but its differences are about as far off as the measured ones are large. Against films' etch rates it's 27 kJ/mol (30%) off for Si, Ge and their compounds, and 44 (54%) too low for metals' oxides. It orders only 24 of 35 clear pairs of films rightly, and wrongly makes nitride faster than silica in dilute HF, and Ge slower than Si in H₂O₂."], "members": [{"member": "B(OH)₂–OSi(OH)₃", "note": "Associative. Its record lists a doubt.", "ωB97M-V": 43.8, "PBE0-D3(BJ)": 44.5, "r²SCAN-D4": 34.2, "LC-ωPBE-D3(BJ)": 52.1, "CCSD(T)": 52.2, "ωB97M-V in C-PCM": 40.6}, {"member": "B(OH)F–OSi(OH)₃", "note": "Associative.", "ωB97M-V": 54.2, "PBE0-D3(BJ)": 58.8, "r²SCAN-D4": 52.7, "LC-ωPBE-D3(BJ)": 64.2, "ωB97M-V in C-PCM": 53.5}, {"member": "BF₂–OSi(OH)₃", "note": "Associative. Its record lists a doubt.", "ωB97M-V": 112.4, "PBE0-D3(BJ)": 110.9, "r²SCAN-D4": 112.9, "LC-ωPBE-D3(BJ)": 114.1, "ωB97M-V in C-PCM": 112.7}], "agreement": {"margin": 4.0, "all methods": {"on_each_member's_sign": {"agree": 3, "disagree": 0}, "on_each_pair's_order": {"agree": 3, "disagree": 0}}, "PBE0-D3(BJ) against ωB97M-V": {"on_each_member's_sign": {"agree": 3, "disagree": 0}, "on_each_pair's_order": {"agree": 3, "disagree": 0}, "mean_difference": 1.27, "mean_absolute_difference_as_percent_of_the_mean_size": 3.2, "mean_absolute_difference_in_changes_between_members_as_percent_of_their_mean_size": 8.9}, "r²SCAN-D4 against ωB97M-V": {"on_each_member's_sign": {"agree": 3, "disagree": 0}, "on_each_pair's_order": {"agree": 3, "disagree": 0}, "mean_difference": -3.53, "mean_absolute_difference_as_percent_of_the_mean_size": 5.5, "mean_absolute_difference_in_changes_between_members_as_percent_of_their_mean_size": 14.7}, "LC-ωPBE-D3(BJ) against ωB97M-V": {"on_each_member's_sign": {"agree": 3, "disagree": 0}, "on_each_pair's_order": {"agree": 3, "disagree": 0}, "mean_difference": 6.67, "mean_absolute_difference_as_percent_of_the_mean_size": 9.5, "mean_absolute_difference_in_changes_between_members_as_percent_of_their_mean_size": 12.1}, "ωB97M-V in C-PCM against ωB97M-V": {"on_each_member's_sign": {"agree": 3, "disagree": 0}, "on_each_pair's_order": {"agree": 3, "disagree": 0}, "mean_difference": -1.2, "mean_absolute_difference_as_percent_of_the_mean_size": 2.0, "mean_absolute_difference_in_changes_between_members_as_percent_of_their_mean_size": 5.1}}}, {"quantity": "the path's highest free energy above the separate reactants at 25 °C, in kJ/mol", "methods_and_checks": ["Each cluster is a free molecule, whose name gives the bond that breaks after a dash, or as atoms 1 and 2 of its SMILES, and one step's rate isn't a film's etch rate. The functionals' values are def2-TZVPD single points by PySCF 2.15.1, in SMD water unless another continuum is named, on B3LYP-D4's structures, which a learned potential proposed, and with B3LYP-D4's vibrations. Any CCSD(T) is Psi4 1.11's DLPNO, with MP2's correction to the basis limit and ωB97M-V's solvation. The separate reactants are the cluster alone, and the etchant with its waters, each at 1 mol/L but for water, which is pure. Every method's barrier is along the path whose top is the lowest found by ωB97M-V, though it may start from a minimum beside that path, and every method's highest free energy is on that same path, which needn't be the lowest by the other methods. These calculations missed their check against measurements. ωB97M-V's barriers are 13 kJ/mol (17%) off on average for molecules in water, and order 49 of 53 clearly different pairs rightly, but its differences are about as far off as the measured ones are large. Against films' etch rates it's 27 kJ/mol (30%) off for Si, Ge and their compounds, and 44 (54%) too low for metals' oxides. It orders only 24 of 35 clear pairs of films rightly, and wrongly makes nitride faster than silica in dilute HF, and Ge slower than Si in H₂O₂."], "members": [{"member": "B(OH)₂–OSi(OH)₃", "ωB97M-V": 43.8, "PBE0-D3(BJ)": 44.5, "r²SCAN-D4": 33.4, "LC-ωPBE-D3(BJ)": 52.1, "CCSD(T)": 52.2, "ωB97M-V in C-PCM": 40.6}, {"member": "B(OH)F–OSi(OH)₃", "ωB97M-V": 39.1, "PBE0-D3(BJ)": 38.7, "r²SCAN-D4": 24.5, "LC-ωPBE-D3(BJ)": 50.7, "ωB97M-V in C-PCM": 36.0}, {"member": "BF₂–OSi(OH)₃", "ωB97M-V": 51.9, "PBE0-D3(BJ)": 49.7, "r²SCAN-D4": 40.8, "LC-ωPBE-D3(BJ)": 59.1, "ωB97M-V in C-PCM": 50.6}], "agreement": {"margin": 4.0, "all methods": {"on_each_member's_sign": {"agree": 3, "disagree": 0}, "on_each_pair's_order": {"agree": 2, "disagree": 0, "too_close_to_tell": 1}}, "PBE0-D3(BJ) against ωB97M-V": {"on_each_member's_sign": {"agree": 3, "disagree": 0}, "on_each_pair's_order": {"agree": 3, "disagree": 0}, "mean_difference": -0.633, "mean_absolute_difference_as_percent_of_the_mean_size": 2.4, "mean_absolute_difference_in_changes_between_members_as_percent_of_their_mean_size": 22.7}, "r²SCAN-D4 against ωB97M-V": {"on_each_member's_sign": {"agree": 3, "disagree": 0}, "on_each_pair's_order": {"agree": 3, "disagree": 0}, "mean_difference": -12.0, "mean_absolute_difference_as_percent_of_the_mean_size": 26.8, "mean_absolute_difference_in_changes_between_members_as_percent_of_their_mean_size": 32.8}, "LC-ωPBE-D3(BJ) against ωB97M-V": {"on_each_member's_sign": {"agree": 3, "disagree": 0}, "on_each_pair's_order": {"agree": 2, "disagree": 0, "too_close_to_tell": 1}, "mean_difference": 9.03, "mean_absolute_difference_as_percent_of_the_mean_size": 20.1, "mean_absolute_difference_in_changes_between_members_as_percent_of_their_mean_size": 34.4}, "ωB97M-V in C-PCM against ωB97M-V": {"on_each_member's_sign": {"agree": 3, "disagree": 0}, "on_each_pair's_order": {"agree": 3, "disagree": 0}, "mean_difference": -2.53, "mean_absolute_difference_as_percent_of_the_mean_size": 5.6, "mean_absolute_difference_in_changes_between_members_as_percent_of_their_mean_size": 14.8}}}]}